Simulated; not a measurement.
{"material": "P-43m Cu₃VS₄(110) on P3₂21 SiO₂(10-10)", "family": "junctions of semiconductors and insulators", "design": {"substrate": "SiO2", "film": "Cu3VS4", "fit": 1}, "method": "One abrupt interface between two stoichiometric slabs in vacuum, at 0 K, with the film strained to the substrate. Indices are on the axes of each space group's standard setting. Each crystal was relaxed beforehand in r²SCAN+rVV10 in VASP. The learned potential PET-MAD ranked its faces and endings, and with D3 chose the arrangement, and but for magnetic metals and some other magnets set the film's thinning and inner displacements and each slab's far face, which DFT holds as they are. r²SCAN+rVV10 in our DFT code (PAW, 480 eV, dipole correction) relaxed up to 6 Å on each side of the interface, and the same atoms of each slab alone, for up to three pairs of endings. The values are those of the pair with the highest work of separation less the cost of its two cuts, which is the potential's less what the bare slabs gain in DFT. That pair's bare substrate is then looked up in a table, made once beforehand, of the slabs that this library's calculations relaxed for the same cut of that face. The lowest in the same cell and on the same k-mesh is taken, unless one on another mesh, or in a smaller cell that tiles this one, is clearly lower. Any with more paired anions is passed over. The table's slab is run as it stands, in this cell and on this k-mesh, and here it's 0.45 J/m² lower than the search's own. So the work of separation, the substrate's bare levels and the dipole are that slab's. The field that carries the joined cell's band edges to the interface is still fitted with the search's own slab. That pair's bare film is then compared, by its shape, with a table, made once beforehand, of the substrates that this library's calculations relaxed for the same cut of its face. Here the most like of them lies clearly above the lowest in a cell that tiles this one, of those with no more paired anions. So the film is also started from that lowest slab, strained to fit, and relaxed and run in the same way as the search's. It ends 0.21 J/m² lower, so the work of separation, the film's bare levels and the dipole are that film's. The field that carries the film's band edges to the interface in the joined cell is still fitted with the search's own film. Band edges are those of the unstrained bulk crystals in HSE06, plus any spin–orbit shift, lined up by the atoms' potentials in each slab's middle, and followed to the interface along any field there. The spin–orbit shifts of Cu₃VS₄ are from r²SCAN in VASP.", "check_against_measurements": {"summary": "The valence offsets were compared with published measurements on 103 pairs, whatever face was measured, and the conduction offsets on 40, many of them derived from measured gaps. They were 0.91 and 0.93 eV off (root mean square). Half of the valence offsets were within 0.38 eV, but 19 missed by over 1 eV, and the worst by 3.9 eV. Sorted afterwards, those with a face that is said to be made neutral by a partly filled plane, or with a warning of a field, did no better than predicting no change, and those with a gap of over 6 eV were about 1.2 eV off. The work and the dipole are unchecked. About a fifth of the library was added after this comparison: most of its magnets, ordered alloys and semimetals, every crystal of over 24 atoms, and those with Pr, Nd or a noble gas.", "properties": {"valence offset": {"bar": "missed, with a mean error in a change of 0.92 eV, against a bar of 0.35 and 1.76 for predicting no change", "least_change_taken_as_resolved": "0.95 eV"}, "conduction offset": {"bar": "missed, with a mean error in a change of 0.70 eV, against a bar of 0.35 and 1.42 for predicting no change", "least_change_taken_as_resolved": "0.95 eV"}}}, "warnings": ["Nothing tests how far the two crystals would react in time, or whether this interface could be grown. Other faces, endings or oxygen contents can give very different values."], "caution": "Some of these results are doubtful; see the notes after them.", "substrate": {"formula": "SiO2", "space_group": "P3_221", "lattice_lengths_A": [4.874, 4.874, 5.383], "face": "(10-10)", "cells_in_the_ending": 1, "outer_planes_before_relaxing": "O, SiO at 0.7 Å, SiO at 1.2 Å, O at 1.9 Å", "on_the_relaxed_bare_face": "each element's outermost atom lies at a depth of 0.0 Å for O and 0.8 Å for Si", "hse06_gap_eV": 7.86, "r2scan_rvv10_gap_without_spin_orbit_coupling_eV": 6.59, "spin_orbit_coupling_included": false, "bare_ionisation_energy_eV": null, "bare_electron_affinity_eV": null}, "film": {"formula": "Cu3VS4", "space_group": "P-43m", "lattice_lengths_A": [5.342, 5.342, 5.342], "face": "(110)", "cells_in_the_ending": 1, "outer_planes_before_relaxing": "CuS, CuVS₂ at 1.9 Å (the cut goes through a plane of Cu₂S₂, and leaves it partly filled, with CuS)", "on_the_relaxed_bare_face": "each element's outermost atom lies at a depth of 0.0 Å for S, 1.7 Å for V and 1.7 Å for Cu", "note": "The lattice lengths are the unstrained crystal's, and the bare levels the strained film's.", "hse06_gap_eV": 2.0, "r2scan_rvv10_gap_without_spin_orbit_coupling_eV": 1.19, "spin_orbit_coupling_included": true, "bare_ionisation_energy_eV": 7.19, "bare_electron_affinity_eV": 5.19}, "fit": "2 cells of Cu₃VS₄(110) on 3 of SiO₂(10-10), with [001] along [0001], in 78.7 Å² and 231 atoms; the film is strained by +0.8% and −3.2% in the plane and +1.5% along its normal", "values": {"valence_offset_eV": 2.94, "conduction_offset_eV": -2.93, "work_of_separation_J_per_m2": null, "shortest_distance_across_A": 1.81, "interface_dipole_eV": null, "alignment": "straddling (type I), with the lower conduction edge in Cu₃VS₄ and the higher valence edge in Cu₃VS₄"}, "standard_errors": {}, "definitions": {"valence_offset_eV": "The film's valence edge less the substrate's.", "conduction_offset_eV": "The film's conduction edge less the substrate's.", "work_of_separation_J_per_m2": "The energy to part the interface into two relaxed slabs, with the film still strained.", "shortest_distance_across_A": "The shortest distance between an atom of the substrate and one of the film.", "interface_dipole_eV": "How far joining raises the film's levels against the substrate's, from where a common vacuum level puts them."}, "search": ["SiO₂ ends, before relaxing and in one cell of its face, in O, SiO at 0.7 Å, SiO at 1.2 Å, O at 1.9 Å", "Cu₃VS₄ ends, before relaxing and in one cell of its face, in CuS, CuVS₂ at 1.9 Å (the cut goes through a plane of Cu₂S₂, and leaves it partly filled, with CuS)"], "other_endings": null, "bonding": "shortest distance across 1.81 Å (Cu–O, the film's atom first); contacts within 1.17 times their covalent radii and 0.7 Å of both atoms' shortest: Cu–O 2.5 per nm² at 1.81–1.83 Å, S–Si 2.5 per nm² at 2.22–2.23 Å", "structure": {"cell_A": [[0.0, 5.383, 0.0], [-14.622, 0.0, 0.0], [0.0, 0.0, 60.48]], "symbols": "O Si O O O Si Si O O O Si O O O Si Si O O O Si O O O Si Si O O O Si O O O Si Si O O O Si O O O Si Si O O O Si O O O Si Si O O O Si O O O Si Si O O O Si O O O Si Si O O O Si O O O Si Si O O O Si O O O Si Si O O O Si O O O Si Si O O O Si O O O Si Si O O O Si O O O Si Si O O O Si O O O Si Si O O O Si O O O Si Si O O Cu S Cu V S S S Cu Cu S Cu V S S S Cu Cu S Cu V S S S Cu Cu S Cu V S S S Cu Cu S Cu V S S S Cu Cu S Cu V S S S Cu Cu S Cu V S S S Cu Cu S Cu V S S S Cu Cu S Cu V S S S Cu Cu S Cu V S S S Cu Cu S Cu V S S S Cu Cu S Cu V S S S Cu", "substrate_atoms": 135, "positions_from_the_learned_potential_A": [[-5.28, 4.51, 7.61], [-9.78, 3.75, 8.86], [-5.61, 2.42, 9.4], [-8.67, 4.2, 9.96], [-7.62, 1.18, 10.55], [-6.15, 1.79, 10.79], [-8.59, 5.38, 11.07], [-5.19, 0.6, 11.3], [-6.19, 2.97, 11.9], [-8.05, 4.76, 12.45], [-7.13, 3.58, 13.06], [-8.07, 2.4, 13.62], [-6.2, 4.19, 14.22], [-5.22, 1.19, 14.79], [-8.62, 1.79, 15.01], [-6.18, 0.0, 15.31], [-7.66, 0.6, 15.54], [-8.64, 2.98, 16.11], [-5.64, 4.78, 16.71], [-9.57, 3.59, 17.28], [-5.64, 2.4, 17.84], [-8.64, 4.19, 18.44], [-7.66, 1.19, 19.01], [-6.18, 1.79, 19.24], [-8.62, 0.0, 19.54], [-5.22, 0.6, 19.76], [-6.2, 2.98, 20.33], [-8.07, 4.78, 20.93], [-7.14, 3.59, 21.5], [-8.07, 2.4, 22.06], [-6.2, 4.19, 22.66], [-5.22, 1.19, 23.23], [-8.62, 1.79, 23.46], [-6.21, 0.03, 23.72], [-7.67, 0.62, 24.0], [-8.63, 3.11, 24.33], [-5.61, 4.91, 25.11], [-9.45, 3.52, 25.64], [-5.78, 2.62, 26.26], [-8.27, 4.28, 26.41], [-6.99, 0.8, 27.82], [-6.2, 2.2, 27.77], [-7.89, 4.82, 27.85], [-4.71, 1.68, 28.32], [-6.94, 3.54, 28.43], [-0.4, 4.51, 7.61], [-4.91, 3.75, 8.86], [-0.74, 2.42, 9.4], [-3.8, 4.2, 9.96], [-2.75, 1.18, 10.55], [-1.28, 1.79, 10.79], [-3.71, 5.38, 11.07], [-0.32, 0.6, 11.3], [-1.31, 2.97, 11.9], [-3.18, 4.76, 12.45], [-2.26, 3.58, 13.06], [-3.2, 2.4, 13.62], [-1.33, 4.19, 14.22], [-0.35, 1.19, 14.79], [-3.74, 1.79, 15.01], [-1.31, 0.0, 15.31], [-2.78, 0.6, 15.54], [-3.77, 2.98, 16.11], [-0.76, 4.78, 16.71], [-4.7, 3.59, 17.28], [-0.76, 2.4, 17.84], [-3.77, 4.19, 18.44], [-2.78, 1.19, 19.01], [-1.31, 1.79, 19.24], [-3.74, 0.0, 19.54], [-0.35, 0.6, 19.76], [-1.33, 2.98, 20.33], [-3.2, 4.78, 20.93], [-2.26, 3.59, 21.5], [-3.2, 2.4, 22.06], [-1.33, 4.19, 22.66], [-0.35, 1.19, 23.23], [-3.74, 1.79, 23.46], [-1.29, 5.38, 23.77], [-2.77, 0.62, 24.0], [-3.79, 2.98, 24.64], [-0.72, 4.79, 25.17], [-4.74, 3.73, 25.72], [-0.72, 2.54, 26.54], [-4.02, 4.55, 26.99], [-2.26, 0.84, 27.94], [-1.01, 1.92, 28.03], [-3.78, 0.36, 28.06], [-14.31, 1.01, 28.36], [-1.26, 3.04, 29.1], [-10.15, 4.51, 7.61], [-0.03, 3.75, 8.86], [-10.49, 2.42, 9.4], [-13.55, 4.2, 9.96], [-12.49, 1.18, 10.55], [-11.03, 1.79, 10.79], [-13.46, 5.38, 11.07], [-10.07, 0.6, 11.3], [-11.06, 2.97, 11.9], [-12.93, 4.76, 12.45], [-12.0, 3.58, 13.06], [-12.95, 2.4, 13.62], [-11.08, 4.19, 14.22], [-10.09, 1.19, 14.79], [-13.49, 1.79, 15.01], [-11.05, 0.0, 15.31], [-12.53, 0.6, 15.54], [-13.51, 2.98, 16.11], [-10.51, 4.78, 16.71], [-14.45, 3.59, 17.28], [-10.51, 2.4, 17.84], [-13.51, 4.19, 18.44], [-12.53, 1.19, 19.01], [-11.05, 1.79, 19.24], [-13.49, 0.0, 19.54], [-10.09, 0.6, 19.76], [-11.08, 2.98, 20.33], [-12.95, 4.78, 20.93], [-12.01, 3.59, 21.5], [-12.95, 2.4, 22.06], [-11.08, 4.19, 22.66], [-10.09, 1.19, 23.23], [-13.49, 1.79, 23.46], [-11.04, 5.35, 23.79], [-12.51, 0.61, 24.0], [-13.55, 2.93, 24.63], [-10.59, 4.6, 25.18], [-14.41, 3.64, 25.81], [-9.92, 2.1, 26.32], [-13.4, 4.33, 26.92], [-11.72, 0.92, 27.73], [-10.14, 1.43, 27.82], [-13.06, 0.09, 28.0], [-9.33, 0.07, 28.34], [-9.76, 2.61, 28.78], [-13.98, 3.62, 52.49], [-1.23, 4.66, 52.87], [-1.31, 0.69, 51.07], [-1.36, 3.38, 51.06], [-14.11, 2.07, 50.96], [-10.41, 2.12, 51.06], [-1.38, 4.67, 49.27], [-10.49, 3.3, 49.12], [-14.16, 3.37, 49.09], [-12.31, 4.67, 48.97], [-12.32, 0.7, 47.18], [-12.31, 3.4, 47.18], [-10.52, 2.1, 47.18], [-14.1, 2.11, 47.18], [-12.31, 4.68, 45.38], [-14.13, 3.34, 45.26], [-10.48, 3.35, 45.26], [-1.34, 4.68, 45.14], [-1.35, 0.7, 43.34], [-1.34, 3.4, 43.34], [-14.17, 2.1, 43.34], [-10.44, 2.11, 43.34], [-1.34, 4.68, 41.55], [-10.48, 3.34, 41.42], [-14.13, 3.35, 41.43], [-12.31, 4.68, 41.3], [-12.32, 0.7, 39.51], [-12.31, 3.4, 39.51], [-10.52, 2.1, 39.51], [-14.1, 2.11, 39.51], [-12.31, 4.68, 37.71], [-14.13, 3.34, 37.59], [-10.48, 3.35, 37.59], [-1.34, 4.68, 37.47], [-1.37, 0.7, 35.7], [-1.36, 3.39, 35.7], [-14.19, 2.09, 35.7], [-10.43, 2.11, 35.67], [-1.38, 4.68, 33.92], [-10.55, 3.38, 33.76], [-14.18, 3.33, 33.82], [-12.39, 4.7, 33.63], [-12.47, 0.7, 31.83], [-12.48, 3.38, 31.88], [-10.68, 2.11, 31.89], [-14.21, 2.14, 31.9], [-12.55, 4.66, 30.03], [-10.84, 3.34, 30.04], [-6.67, 3.62, 52.49], [-8.55, 4.66, 52.87], [-8.62, 0.69, 51.07], [-8.67, 3.38, 51.06], [-6.8, 2.07, 50.96], [-3.1, 2.12, 51.06], [-8.69, 4.67, 49.27], [-3.18, 3.3, 49.12], [-6.85, 3.37, 49.09], [-5.0, 4.67, 48.97], [-5.0, 0.7, 47.18], [-5.0, 3.4, 47.18], [-3.21, 2.1, 47.18], [-6.79, 2.11, 47.18], [-5.0, 4.68, 45.38], [-6.82, 3.34, 45.26], [-3.17, 3.35, 45.26], [-8.65, 4.68, 45.14], [-8.66, 0.7, 43.34], [-8.65, 3.4, 43.34], [-6.86, 2.1, 43.34], [-3.13, 2.11, 43.34], [-8.65, 4.68, 41.55], [-3.17, 3.34, 41.42], [-6.82, 3.35, 41.43], [-5.0, 4.68, 41.3], [-5.0, 0.7, 39.51], [-5.0, 3.4, 39.51], [-3.21, 2.1, 39.51], [-6.79, 2.11, 39.51], [-5.0, 4.68, 37.71], [-6.82, 3.34, 37.59], [-3.17, 3.35, 37.59], [-8.65, 4.68, 37.47], [-8.63, 0.7, 35.65], [-8.64, 3.4, 35.64], [-6.85, 2.13, 35.61], [-3.16, 2.09, 35.71], [-8.66, 4.66, 33.84], [-3.23, 3.38, 33.86], [-6.82, 3.31, 33.59], [-5.02, 4.69, 33.52], [-4.87, 0.72, 31.75], [-4.81, 3.39, 31.75], [-3.08, 2.07, 32.02], [-6.59, 2.2, 31.59], [-4.33, 4.75, 29.99], [-2.68, 3.29, 30.24]], "relaxed_positions_A": [[-5.28, 4.51, 7.61], [-9.78, 3.75, 8.86], [-5.61, 2.42, 9.4], [-8.67, 4.2, 9.96], [-7.62, 1.18, 10.55], [-6.15, 1.79, 10.79], [-8.59, 5.38, 11.07], [-5.19, 0.6, 11.3], [-6.19, 2.97, 11.9], [-8.05, 4.76, 12.45], [-7.13, 3.58, 13.06], [-8.07, 2.4, 13.62], [-6.2, 4.19, 14.22], [-5.22, 1.19, 14.79], [-8.62, 1.79, 15.01], [-6.18, 0.0, 15.31], [-7.66, 0.6, 15.54], [-8.64, 2.98, 16.11], [-5.64, 4.78, 16.71], [-9.57, 3.59, 17.28], [-5.64, 2.4, 17.84], [-8.64, 4.19, 18.44], [-7.66, 1.19, 19.01], [-6.18, 1.79, 19.24], [-8.62, 0.0, 19.54], [-5.22, 0.6, 19.76], [-6.2, 2.98, 20.33], [-8.07, 4.78, 20.93], [-7.14, 3.59, 21.5], [-8.07, 2.4, 22.06], [-6.2, 4.19, 22.66], [-5.22, 1.19, 23.23], [-8.62, 1.79, 23.46], [-6.21, 0.02, 23.72], [-7.67, 0.62, 24.0], [-8.63, 3.12, 24.32], [-5.61, 4.9, 25.11], [-9.45, 3.52, 25.63], [-5.78, 2.6, 26.25], [-8.27, 4.28, 26.4], [-7.01, 0.8, 27.8], [-6.2, 2.2, 27.76], [-7.9, 4.82, 27.84], [-4.72, 1.67, 28.31], [-6.94, 3.54, 28.42], [-0.4, 4.51, 7.61], [-4.91, 3.75, 8.86], [-0.74, 2.42, 9.4], [-3.8, 4.2, 9.96], [-2.75, 1.18, 10.55], [-1.28, 1.79, 10.79], [-3.71, 5.38, 11.07], [-0.32, 0.6, 11.3], [-1.31, 2.97, 11.9], [-3.18, 4.76, 12.45], [-2.26, 3.58, 13.06], [-3.2, 2.4, 13.62], [-1.33, 4.19, 14.22], [-0.35, 1.19, 14.79], [-3.74, 1.79, 15.01], [-1.31, 0.0, 15.31], [-2.78, 0.6, 15.54], [-3.77, 2.98, 16.11], [-0.76, 4.78, 16.71], [-4.7, 3.59, 17.28], [-0.76, 2.4, 17.84], [-3.77, 4.19, 18.44], [-2.78, 1.19, 19.01], [-1.31, 1.79, 19.24], [-3.74, 0.0, 19.54], [-0.35, 0.6, 19.76], [-1.33, 2.98, 20.33], [-3.2, 4.78, 20.93], [-2.26, 3.59, 21.5], [-3.2, 2.4, 22.06], [-1.33, 4.19, 22.66], [-0.35, 1.19, 23.23], [-3.74, 1.79, 23.46], [-1.29, 5.37, 23.77], [-2.77, 0.62, 24.0], [-3.78, 2.98, 24.63], [-0.72, 4.78, 25.17], [-4.74, 3.72, 25.73], [-0.69, 2.52, 26.53], [-4.03, 4.53, 26.99], [-2.27, 0.84, 27.91], [-1.0, 1.9, 28.01], [-3.78, 0.35, 28.06], [-14.31, 0.98, 28.37], [-1.24, 3.03, 29.08], [-10.15, 4.51, 7.61], [-0.03, 3.75, 8.86], [-10.49, 2.42, 9.4], [-13.55, 4.2, 9.96], [-12.49, 1.18, 10.55], [-11.03, 1.79, 10.79], [-13.46, 5.38, 11.07], [-10.07, 0.6, 11.3], [-11.06, 2.97, 11.9], [-12.93, 4.76, 12.45], [-12.0, 3.58, 13.06], [-12.95, 2.4, 13.62], [-11.08, 4.19, 14.22], [-10.09, 1.19, 14.79], [-13.49, 1.79, 15.01], [-11.05, 0.0, 15.31], [-12.53, 0.6, 15.54], [-13.51, 2.98, 16.11], [-10.51, 4.78, 16.71], [-14.45, 3.59, 17.28], [-10.51, 2.4, 17.84], [-13.51, 4.19, 18.44], [-12.53, 1.19, 19.01], [-11.05, 1.79, 19.24], [-13.49, 0.0, 19.54], [-10.09, 0.6, 19.76], [-11.08, 2.98, 20.33], [-12.95, 4.78, 20.93], [-12.01, 3.59, 21.5], [-12.95, 2.4, 22.06], [-11.08, 4.19, 22.66], [-10.09, 1.19, 23.23], [-13.49, 1.79, 23.46], [-11.04, 5.35, 23.79], [-12.51, 0.61, 24.0], [-13.54, 2.94, 24.62], [-10.59, 4.6, 25.18], [-14.39, 3.63, 25.81], [-9.92, 2.09, 26.28], [-13.38, 4.32, 26.92], [-11.73, 0.94, 27.71], [-10.15, 1.43, 27.79], [-13.05, 0.08, 28.01], [-9.34, 0.08, 28.32], [-9.74, 2.64, 28.72], [-14.0, 3.63, 52.48], [-1.26, 4.67, 52.86], [-1.33, 0.7, 51.06], [-1.38, 3.39, 51.05], [-14.13, 2.08, 50.95], [-10.43, 2.13, 51.05], [-1.4, 4.68, 49.25], [-10.51, 3.32, 49.1], [-14.18, 3.38, 49.07], [-12.33, 4.69, 48.96], [-12.34, 0.71, 47.17], [-12.33, 3.41, 47.17], [-10.54, 2.12, 47.16], [-14.12, 2.12, 47.17], [-12.33, 4.69, 45.37], [-14.15, 3.36, 45.25], [-10.5, 3.36, 45.25], [-1.36, 4.69, 45.13], [-1.37, 0.71, 43.33], [-1.36, 3.41, 43.33], [-14.19, 2.12, 43.33], [-10.47, 2.12, 43.33], [-1.36, 4.69, 41.53], [-10.5, 3.36, 41.41], [-14.15, 3.36, 41.41], [-12.33, 4.69, 41.29], [-12.34, 0.71, 39.49], [-12.33, 3.41, 39.49], [-10.54, 2.12, 39.49], [-14.12, 2.12, 39.49], [-12.33, 4.69, 37.7], [-14.15, 3.36, 37.57], [-10.5, 3.36, 37.58], [-1.36, 4.69, 37.45], [-1.38, 0.71, 35.68], [-1.38, 3.39, 35.69], [-14.21, 2.1, 35.69], [-10.46, 2.12, 35.66], [-1.4, 4.69, 33.91], [-10.58, 3.4, 33.77], [-14.22, 3.32, 33.79], [-12.43, 4.69, 33.63], [-12.48, 0.69, 31.83], [-12.5, 3.37, 31.85], [-10.69, 2.09, 31.91], [-14.23, 2.12, 31.88], [-12.43, 4.66, 30.0], [-10.77, 3.26, 30.07], [-6.69, 3.63, 52.48], [-8.57, 4.67, 52.86], [-8.64, 0.7, 51.06], [-8.69, 3.39, 51.05], [-6.82, 2.08, 50.95], [-3.12, 2.13, 51.05], [-8.71, 4.68, 49.25], [-3.2, 3.32, 49.1], [-6.87, 3.38, 49.07], [-5.02, 4.69, 48.96], [-5.03, 0.71, 47.17], [-5.02, 3.41, 47.17], [-3.23, 2.12, 47.16], [-6.81, 2.12, 47.17], [-5.02, 4.69, 45.37], [-6.84, 3.36, 45.25], [-3.19, 3.36, 45.25], [-8.67, 4.69, 45.13], [-8.68, 0.71, 43.33], [-8.67, 3.41, 43.33], [-6.88, 2.12, 43.33], [-3.15, 2.12, 43.33], [-8.67, 4.69, 41.53], [-3.19, 3.36, 41.41], [-6.84, 3.36, 41.41], [-5.02, 4.69, 41.29], [-5.03, 0.71, 39.49], [-5.02, 3.41, 39.49], [-3.23, 2.12, 39.49], [-6.81, 2.12, 39.49], [-5.02, 4.69, 37.7], [-6.84, 3.36, 37.57], [-3.19, 3.36, 37.58], [-8.67, 4.69, 37.45], [-8.66, 0.71, 35.64], [-8.67, 3.41, 35.63], [-6.87, 2.13, 35.6], [-3.18, 2.1, 35.7], [-8.69, 4.67, 33.83], [-3.26, 3.4, 33.85], [-6.84, 3.31, 33.58], [-5.05, 4.7, 33.53], [-4.87, 0.73, 31.78], [-4.82, 3.41, 31.73], [-3.08, 2.09, 32.03], [-6.6, 2.19, 31.59], [-4.24, 4.76, 30.0], [-2.64, 3.27, 30.24]], "largest_force_eV_per_A": 0.069}, "notes_on_the_results": {"warnings": ["Cu₃VS₄'s bare levels, and so the dipole, are those of its partly filled plane, and may be far from a real surface's. So may the line-up, where the crystals hardly bond.", "The joined cell has rearranged, moving an atom of O in SiO₂ by 1.4 Å, and another search could end elsewhere.", "Alone, the slab of SiO₂ has rearranged, moving an atom of O by 2.6 Å. Its bare levels are that slab's, and the work is measured against it.", "Alone, the slab of Cu₃VS₄ has rearranged, moving an atom of Cu by 4.0 Å. Its bare levels are that slab's, and the work is measured against it.", "The joined cell is the search's own, and wasn't started again from the lower bare slabs, so it may not be the lowest. A lower one would have a higher work, and could have another line-up and dipole.", "The comparison with measurements had each search's own bare slabs and joined cell, so it doesn't test a work that is found this way."], "why_null": "Values of bare_ionisation_energy_eV, bare_electron_affinity_eV, work_of_separation_J_per_m2, interface_dipole_eV and other_endings that aren't known to be sound are left out."}, "run_times": ["structure search with the learned potential PET-MAD and D3 (231 atoms): 1,057 s on 16 vCPUs (AMD EPYC).", "r²SCAN+rVV10 potentials and edges of a bulk crystal in our DFT code, 2 runs (8 to 9 atoms): 8 s each on 16 vCPUs (AMD EPYC).", "HSE06 band edges of a bulk crystal in our DFT code, 2 runs (8 to 9 atoms): 13 to 16 s each on 16 vCPUs (AMD EPYC).", "r²SCAN+rVV10 relaxation of a slab in our DFT code, 5 runs (96 to 231 atoms): 139 to 1,302 s each on 16 vCPUs (AMD EPYC).", "r²SCAN+rVV10 single point of a slab in our DFT code, 5 runs (96 to 231 atoms): 44 to 321 s each on 16 vCPUs (AMD EPYC, Intel Xeon).", "r²SCAN+rVV10 single point of the table's slab in our DFT code (135 atoms): 47 s on 16 vCPUs (AMD EPYC).", "r²SCAN+rVV10 relaxation of the film that starts from the table's slab in our DFT code (96 atoms): 223 s on 16 vCPUs (Intel Xeon).", "r²SCAN+rVV10 single point of the film that starts from the table's slab in our DFT code (96 atoms): 107 s on 16 vCPUs (Intel Xeon).", "HSE06 band edges of SiO₂, at listed points and over the zone, in our DFT code (9 atoms): 8 s on 16 vCPUs (AMD EPYC).", "HSE06 band edges of Cu₃VS₄, at listed points and over the zone, in our DFT code (8 atoms): 15 s on 16 vCPUs (Intel Xeon)."]}